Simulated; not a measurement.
{"formula": "CaLaB5O10", "space_group": "P2_1/c", "property": "effective masses", "method": {"name": "r²SCAN without spin–orbit coupling or phonons, as the bare bands' conductivity masses, averaged over each edge's carriers at 300 K", "program": "The DFT code and BoltzTraP2 26.3.1"}, "notes": ["A carrier's mass is the harmonic mean over directions.", "The distance to the next band is the least at one k-point, among the states within 0.1 eV of the edge.", "A density-of-states mass gives the effective density of states at 300 K, and can lie under the conductivity mass where a band isn't parabolic.", "Values are capped at 50 mₑ. A heavier mass is only rough, and the interpolation's noise can make it far too light.", "Coordinates of k are in the reciprocal axes of the conventional cell.", "The remaining notes are on the crystal's structure and ground state.", "The gap in r²SCAN is typically 20 to 30% too narrow, by our tests."], "caution": "Some of these results are doubtful; see the notes after them.", "values": {"electron_mass_mₑ": "over 50", "electron_masses_by_direction_mₑ": {"along b": 28, "at 6° from the normal to the bc plane": "over 50", "at 6° from c": "over 50"}, "electron_density_of_states_mass_mₑ": 29, "effective_density_of_conduction_states_at_300_K_per_cm3": 4e+21, "conduction_bottom_at": "zone-boundary point k = (0.5, 0, −0.5)", "distance_to_the_next_conduction_band_eV": 0.0, "hole_mass_mₑ": 17, "hole_masses_by_direction_mₑ": {"at 15° from a": 9.8, "along b": 25, "at 15° from the normal to the ab plane": 30}, "hole_density_of_states_mass_mₑ": 14, "effective_density_of_valence_states_at_300_K_per_cm3": 1.3e+21, "valence_top_at": "zone-boundary point k = (0.5, 0, 0)", "distance_to_the_next_valence_band_eV": 0.0}, "structure": {"cell": {"a": 8.818, "b": 7.974, "c": 13.027, "beta": 132.37}, "sites": [["Ca", "4e", 0.007, 0.0891, 0.1201], ["La", "4e", 0.4653, 0.6807, 0.7689], ["B", "4e", 0.0309, 0.6717, 0.094], ["B", "4e", 0.1608, 0.0826, 0.7403], ["B", "4e", 0.2246, 0.5279, 0.9431], ["B", "4e", 0.3518, 0.1031, 0.9965], ["B", "4e", 0.4133, 0.169, 0.3986], ["O", "4e", 0.0513, 0.6409, 0.8619], ["O", "4e", 0.0835, 0.6727, 0.5836], ["O", "4e", 0.1689, 0.1219, 0.483], ["O", "4e", 0.1925, 0.5661, 0.19], ["O", "4e", 0.2093, 0.0337, 0.8679], ["O", "4e", 0.2747, 0.0306, 0.3615], ["O", "4e", 0.2991, 0.221, 0.771], ["O", "4e", 0.365, 0.0497, 0.1015], ["O", "4e", 0.4081, 0.6053, 0.0781], ["O", "4e", 0.475, 0.2323, 0.0174]], "relaxed_in": "r²SCAN", "starting_structure": "a guess, made by putting other elements into another crystal's structure, and relaxing or resizing it with learned potentials"}, "ground_state": {"method": "r²SCAN", "program": "dft", "energy_above_hull_meV_per_atom": 0, "magnetic_order": "none"}, "notes_on_the_results": {"notes": ["The conduction band comes within 0.02 eV of its bottom at the zone-boundary point k = (0.5, 0, 0) too.", "Electrons, whose edge lies at the zone-boundary point k = (0.5, 0, −0.5): 28.2 mₑ along b, 260 at 6° from the normal to the bc plane and 470 at 6° from c, with a harmonic mean of 72. Their band comes within 0.02 eV of that edge at the zone-boundary point k = (0.5, 0, 0), where the gap counts as direct. Their density-of-states mass, with all bands and valleys, is 29.2 mₑ. Two bands meet at the edge, to within 5 meV.", "HSE06 puts the conduction bottom near k = (0.5, 0.22, −0.95), so the electrons' masses may differ from these."], "on_the_method": {"known_error": "We have no test on bands as narrow as its electrons' and holes', whose masses depend strongly on the functional, and whose real carriers often hop as small polarons."}}, "run_times": {"this_property": ["r²SCAN single point with band energies, 6 runs (68 atoms, 3×3×3 k-mesh): from 11 s (bands at 1 k-point) to 2.2 min (bands at 320 k-points) on 16 vCPUs (AMD EPYC), summing to 6.4 min.", "BoltzTraP2, band interpolation and Boltzmann transport (68 atoms, 38 bands, 213 irreducible k-points): 6 s on 4 vCPUs (AMD EPYC).", "Together these used 1.7 vCPU-hours."]}}